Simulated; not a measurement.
{"formula": "RaCaAs2", "space_group": "P-6m2", "property": "band gap", "method": {"name": "HSE06, without phonons or spin–orbit coupling, but for the values that name the coupling", "program": "dft", "known_error": "In our tests on 27 semiconductors to which it gave under 1 eV, HSE06 missed the measured gap by 0.2 eV on average."}, "notes": ["The change that spin–orbit coupling makes to the gap is from HSE06 made self-consistent with it.", "In our tests on 16 gaps under 4 eV, HSE06 with the coupling was 0.2 eV narrower than measured on average, and it can be 1 eV narrower in an ionic crystal.", "The remaining notes are on the crystal's structure and ground state.", "Nearly all the compounds of Ra from which the hull is built are copies of like elements' compounds, so a missing competing phase is likelier than usual."], "caution": "The crystal's structure or ground state is in some doubt; see the notes after the results.", "structure": {"cell": {"a": 4.795, "c": 6.561}, "sites": [["Ra", "1a", 0, 0, 0], ["Ca", "1d", "1/3", "2/3", 0.5], ["As", "2i", "2/3", "1/3", 0.3086]], "relaxed_in": "r²SCAN+rVV10", "starting_structure": "a guess, made by putting other elements into another crystal's structure, with its cell estimated from like compounds, by learned potentials and a fit to DFT's volumes"}, "values": {"band_gap_eV": 0.34, "gap_type": "indirect", "valence_top_at": "Γ", "conduction_bottom_at": "A", "least_direct_gap_eV": 0.77, "least_direct_gap_at": "A", "band_gap_with_spin_orbit_eV": 0.24, "least_direct_gap_with_spin_orbit_eV": 0.7}, "ground_state": {"method": "r²SCAN+rVV10", "program": "dft", "energy_above_hull_meV_per_atom": 11, "band_gap_eV": 0.0, "band_gap_with_spin_orbit_eV": 0.0, "magnetic_order": "none"}, "notes_on_the_results": {"notes": ["The remaining notes are on the crystal's structure and ground state.", "The ground state's bands, in r²SCAN+rVV10, touch or overlap only slightly, and that functional can close a real gap."]}, "run_times": {"this_property": ["HSE06 single point (4 atoms, 144 k-points): 16 s on 16 vCPUs (Intel Xeon).", "HSE06 single point with band energies (4 atoms, 144 k-points, bands at 3 k-points): 34 s on 16 vCPUs (Intel Xeon).", "HSE06+SOC single point (4 atoms, 144 k-points): 48 min on 32 vCPUs (Intel Xeon).", "HSE06+SOC single point with band energies (4 atoms, 144 k-points, bands at 3 k-points): 51 min on 32 vCPUs (Intel Xeon).", "Together these used 53 vCPU-hours."]}}